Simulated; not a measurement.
{"film": "amorphous In–Ga–Zn oxide (In:Ga:Zn = 3:2:1)", "defect": "an added O₂ molecule", "method": "Plane-wave PAW DFT in our DFT code, at the one k-point (¼, ¼, ¼) and at the film's own fixed lattice. r²SCAN found the structures, with the middle of a smooth cutoff at 330 eV in the searches and then at 540 eV. HSE06, DD-PBE0 and HISS are single points at those structures, at 510 eV. DD-PBE0 has 1/ε∞ = 0.267 of exact exchange, by the film's calculated ε∞, and HISS is a double range-separated hybrid. An even number of electrons was relaxed without spin, and then tested for a lower magnetic state in r²SCAN, but not in the hybrids. \"HSE06, relaxed\" is no single point, but has each structure converged again in HSE06. At each charge DFT relaxed starting structures about the site. Where a first round of those gave a form of the wanted sort, with an even number of electrons, a learned potential proposed more. The lowest form of that sort was taken, which needn't be the lowest in the cell. Where hops were searched, it then settled, step by step, into any lower minimum that it reaches with its charge kept, either over less than 0.2 eV or, if that minimum is no hop away, by a way no higher than its lowest hop. The film wasn't annealed about it. The two added O stay bonded: as a molecule at 0, a superoxide at −1 and a peroxide at −2. Unlike other even forms, the molecule was relaxed with spin, as a triplet, and has to keep at least 1.4 of its spin of 2 on its own atoms. Two separate added O may lie lower, and so may the charge −4, as two oxide ions. The first starts lay within about 3.5 Å of the chosen O, and were followed wherever they relaxed to. No dispersion correction was added, which would lower a molecule's energy in the film. Its turning and rattling are treated as harmonic vibrations, which is crude in a wide void. A hop moves the defect by over 1.5 Å, or changes which anions are bonded to each other. It keeps its charge all the way, and in r²SCAN has a barrier back of at least 0.15 eV. Ways on which the charge leaves for a band weren't aimed at, and don't count. A hop may only cross the void that it's in, and leaving that can take several times as much, so the lowest doesn't show how mobile it is. It starts beside its cell's widest void, so the barriers to leaving that are probably higher than those between narrower places. Only the triplet's moves to other voids were aimed at, and at most sites only to those in which the molecule has at least 1.6 of its spin. That shuts out narrow voids, and any where it shares its spin with the film's O. A way counts if it keeps 1.4 at every minimum, though it may have less at a saddle. Splitting, or bonding to the film's O as a singlet, may be easier. A hop's barrier is r²SCAN's highest saddle over the start, with no zero-point energy or correction for images. Where it has several, those within 0.1 eV of that one were tested too, and some lower ones, as where its prefactor is large. Its rate adds the waiting time over any of them that lengthens the wait by a quarter or more in some method. An untested one may still be the slowest. A rate is along that one way, and counts no time in any minimum but the start. A hop's end may fall further. A single hop may be undone, so these aren't the activation energies of diffusion. Rates are from harmonic transition-state theory with quantum modes and no thermal expansion, times Skodje and Truhlar's tunnelling factor for a parabolic barrier. A prefactor is one saddle's rate divided by exp(−barrier/kT), so it includes the zero-point energy, which the barrier leaves out. Every method's rate has r²SCAN's prefactor, in which any other mode within 15 cm⁻¹ of zero counts as 15. A hop is a site's lowest of its sort in r²SCAN, even where the defect would sooner ionise. A site has no value where none of that sort was converged, and may have none where its search suggests a lower one, so those that have one needn't be typical. Nor has it one in a method in which the hop is shallow, with a filled level at its start or a counted saddle over the conduction edge or within 0.3 eV of it. Of a site's hops that end with the same sort of bonds among anions, only the lowest counts, and none does where a lower way was left unjoined. Two sites that lead to one form and hop count once. Each quantity is over the sites that have it in all the methods shown, if there are at least four, and a method that lacks over a fifth of its sites isn't shown. Any groups are by the metals about the defect's anion at the start.", "film's_making": "The film is modelled by 8 cubic, periodic and stoichiometric cells of 174 atoms, with no surface and no hydrogen of their own. A learned potential cooled each from a melt, at 10 K/ps from 1,900 to 700 K, at no pressure. r²SCAN relaxed the cells to zero pressure, though a cube keeps a shear stress of about 1 GPa, and aged them: it put a vacancy (neutral, and +2) or a proton at each O, or a hydride beside each metal atom, relaxed, undid that and relaxed again, and kept any form that was over 0.04 eV lower with no O–O or metal–metal bond. A wider search can still find lower ones. A sputtered or ALD film isn't made so, and its structure may differ.", "known_errors": {"hops": "At 14 sites of seven such defects in two compositions, r²SCAN's search was repeated with about twice the starts and paths. Two, of F and Cl in an O's place, found lower starts and hadn't ended. Of the others' 14 lowest barriers, eight stayed within 0.05 eV, and six fell, by 3 to 23%, so a lower hop is often missed. Converged again in cells four times as large, in r²SCAN at the lower cutoff, 13 barriers moved by 0.06 eV (root mean square; 4% of their mean), and one of them by about 20%. Another, which moves 26 atoms, didn't converge there. At the same structures, 94 r²SCAN barriers, none of them O₂'s, differed in VASP by 0.05 eV (root mean square; 4% of their mean), and the oxide ion's by 9%. Against the RPA at the same structures, 131 barriers of F, Cl, N₂ and the oxide ion differed by 8% in r²SCAN, 4% in HSE06, 5% in DD-PBE0 and 14% in HISS (root mean squares, over their mean of 1.3 eV). These defects' prefactors weren't tested, and nor was the harmonic approximation."}, "lab_check": {"hops": "We know of no measured barrier or rate that is surely this defect's, so these values are unchecked."}, "density_g/cm³": 6.15, "sites": "8 in 8 cells, each an O that was chosen beside its cell's widest void", "sites_at_which_a_hop_was_found,_by_charge": {"0": 7}, "the barrier of the lowest hop found at charge 0 (O₂ moves to another place), in eV": {"sites": 6, "mean": {"r²SCAN": 1.82, "HSE06": 1.93, "DD-PBE0": 1.93, "HISS": 1.98, "HSE06, relaxed": 1.91}, "standard_deviation": {"r²SCAN": 0.19, "HSE06": 0.3, "DD-PBE0": 0.31, "HISS": 0.45, "HSE06, relaxed": 0.3}, "least": {"r²SCAN": 1.59, "HSE06": 1.64, "DD-PBE0": 1.62, "HISS": 1.54, "HSE06, relaxed": 1.6}, "most": {"r²SCAN": 2.02, "HSE06": 2.31, "DD-PBE0": 2.35, "HISS": 2.62, "HSE06, relaxed": 2.29}, "note": "Those that have it needn't be typical. At 6 of them, in some method and with electrons at the conduction edge, the defect may sooner change its charge."}, "log10 of the rate per second of the lowest hop found at charge 0 (O₂ moves to another place), at 100 °C": {"sites": 6, "mean": {"r²SCAN": -12.6, "HSE06": -14.0, "DD-PBE0": -14.0, "HISS": -14.8, "HSE06, relaxed": -13.8}, "standard_deviation": {"r²SCAN": 2.6, "HSE06": 3.9, "DD-PBE0": 4.1, "HISS": 5.8, "HSE06, relaxed": 4.0}}, "log10 of the rate per second of the lowest hop found at charge 0 (O₂ moves to another place), at 250 °C": {"sites": 6, "mean": {"r²SCAN": -5.5, "HSE06": -6.5, "DD-PBE0": -6.5, "HISS": -7.1, "HSE06, relaxed": -6.4}, "standard_deviation": {"r²SCAN": 2.0, "HSE06": 2.8, "DD-PBE0": 3.0, "HISS": 4.2, "HSE06, relaxed": 2.9}}, "log10 of the rate per second of the lowest hop found at charge 0 (O₂ moves to another place), at 400 °C": {"sites": 6, "mean": {"r²SCAN": -1.6, "HSE06": -2.4, "DD-PBE0": -2.4, "HISS": -2.8, "HSE06, relaxed": -2.3}, "standard_deviation": {"r²SCAN": 1.6, "HSE06": 2.2, "DD-PBE0": 2.3, "HISS": 3.3, "HSE06, relaxed": 2.3}}}